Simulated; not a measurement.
{"formula": "Ba3LaYS6", "space_group": "R-3c", "property": "lattice thermal conductivity", "of": {"temperature_K": 300}, "method": {"name": "the phonons' Boltzmann equation with three-phonon, four-phonon and isotope scattering, and wave-like tunnelling between branches, on forces from r²SCAN+rVV10", "program": "The DFT code, phono3py 4.13 and FourPhonon 1.3, with our own scripts for the force constants", "known_error": "In our test of r²SCAN near 300 K on 44 crystals that are bonded in three dimensions, it lay typically 13% above single crystals' measured values and 50% above polycrystals', and one in ten was off by a factor of 2."}, "notes": ["La and Y are ordered here on sites with like surroundings, over which a real sample may mix them at random. The conductivity is the ordered model's. Scattering by disorder is left out, so the disordered alloy's may be several times lower, above all where it mixes unlike masses.", "The conductivity is a mean over directions, for the perfect lattice as it is at 0 K, whether or not that survives to this temperature.", "The force constants were fitted to the forces in 64 randomly displaced supercells, with Born charges found by perturbation theory with r²SCAN.", "The strongest bonds set the cubic forces' share, which says little of a loosely held atom.", "The carriers' medians are weighted by the heat that each mode carries, and that of the free path needn't be the product of the other two. These medians follow whichever modes still carry the heat, so more scattering can raise them.", "Branches are counted from the lowest at each wavevector.", "The phonons' mesh has 375 wavevectors, and a listed mode's share of the heat is that of all its equivalent wavevectors together. The modes nearest Γ also stand for the longer waves that the mesh misses, so their shares, and those of the lowest frequencies, depend on the mesh.", "Tunnelling between branches is in the conductivity, and is left out of the shares of the heat and of the medians.", "Wavevectors q are in the reciprocal axes of the conventional cell.", "The remaining notes are on the crystal's structure and ground state.", "The gap in r²SCAN+rVV10 is typically 20 to 30% too narrow, by our tests."], "structure": {"cell": {"a": 12.216, "c": 14.467}, "sites": [["Ba", "18e", 0.3756, 0, 0.25], ["La", "6a", 0, 0, 0.25], ["Y", "6b", 0, 0, 0], ["S", "36f", 0.0242, 0.1864, 0.3855]], "relaxed_in": "r²SCAN+rVV10", "starting_structure": "a guess, made by putting other elements into another crystal's structure, and relaxing or resizing it with learned potentials"}, "values": {"conductivity_W_per_m_K": 1.7, "conductivity_by_axis_W_per_m_K": {"a": 1.4, "b": 1.4, "c": 2.3}, "isotopically_pure_conductivity_W_per_m_K": 1.7, "conductivity_in_100_nm_grains_W_per_m_K": 1.3, "conductivity_by_axis_within_one_100_nm_grain_W_per_m_K": {"a": 1.0, "b": 1.0, "c": 1.7}, "frequency_below_which_heat_is_carried_in_100_nm_grains_cm-1": {"50%": 48, "90%": 159}, "percent_of_heat_by_the_lowest_three_branches_in_100_nm_grains": 61, "lattice_thermal_diffusivity_mm2_per_s": 1.2, "isochoric_heat_capacity_MJ_per_m3_K": 1.38, "heat_carriers": {"median_free_path_nm": 27, "median_speed_km_per_s": 2.4, "median_lifetime_ps": 10, "percent_of_heat_capacity_that_carries_half_the_heat": 0.66}, "frequency_below_which_heat_is_carried_cm-1": {"50%": 37, "90%": 132}, "percent_of_heat_by_frequency_cm-1": {"0 to 20": 10, "20 to 40": 43, "40 to 60": 20, "60 to 80": 6, "80 to 100": 4, "100 to 120": 5, "120 to 140": 2, "140 to 160": 2, "160 to 180": 2, "over 180": 5}, "percent_of_heat_by_branch": {"1": 20, "2": 25, "3": 27, "4": 2, "5": 2, "6": 1, "7 to 66": 23}, "modes_that_carry_the_most_heat": [{"branch": 3, "at": "q = (1/5, 0, 0)", "equivalent_wavevectors": 6, "frequency_cm-1": 27, "speed_km_per_s": 4.2, "lifetime_ps": 27, "percent_of_heat": 6.6}, {"branch": 3, "at": "q = (0, 0, 1/5)", "equivalent_wavevectors": 2, "frequency_cm-1": 23, "speed_km_per_s": 4.9, "lifetime_ps": 60, "percent_of_heat": 5.0}, {"branch": 3, "at": "q = (1/5, 0, 1/5)", "equivalent_wavevectors": 6, "frequency_cm-1": 35, "speed_km_per_s": 4.2, "lifetime_ps": 16, "percent_of_heat": 3.2}, {"branch": 1, "at": "q = (1/5, 0, 0)", "equivalent_wavevectors": 6, "frequency_cm-1": 15, "speed_km_per_s": 2.4, "lifetime_ps": 41, "percent_of_heat": 3.2}, {"branch": 2, "at": "q = (1/5, 0, 1/5)", "equivalent_wavevectors": 6, "frequency_cm-1": 21, "speed_km_per_s": 2.6, "lifetime_ps": 40, "percent_of_heat": 3.1}, {"branch": 2, "at": "q = (0, 1/5, 1/5)", "equivalent_wavevectors": 6, "frequency_cm-1": 21, "speed_km_per_s": 2.6, "lifetime_ps": 39, "percent_of_heat": 3.1}, {"branch": 3, "at": "q = (0, 1/5, 1/5)", "equivalent_wavevectors": 6, "frequency_cm-1": 34, "speed_km_per_s": 4.2, "lifetime_ps": 15, "percent_of_heat": 3.0}, {"branch": 2, "at": "q = (1/5, 0, 0)", "equivalent_wavevectors": 6, "frequency_cm-1": 17, "speed_km_per_s": 2.6, "lifetime_ps": 32, "percent_of_heat": 3.0}], "heat_capacity_weighted_anharmonic_linewidth_percent_of_frequency": 2.2, "cubic_forces_at_classical_thermal_displacements_percent_of_harmonic": 16, "four_phonon_percent_of_heat_carrying_phonons_scattering": 6, "tunnelling_percent_of_conductivity": 13}, "ground_state": {"method": "r²SCAN+rVV10", "program": "dft", "energy_above_hull_meV_per_atom": 0, "magnetic_order": "none"}, "notes_on_the_results": {"notes": ["The conductivity would be 5% higher without four-phonon scattering, and unchanged in the relaxation-time approximation.", "Our own correction for the longest sound waves, which phono3py's mesh samples poorly, gives 13% of the conductivity.", "The grains' walls are taken to scatter every phonon. The conductivity in grains includes 0.22 W/(m K) of tunnelling, which was calculated again with the walls' scattering added to the modes' widths. The values by axis within one grain include tunnelling.", "Tunnelling isn't calculated again for the mean values without four-phonon scattering and with one isotope of each element, but is held at 0.22 W/(m K).", "By the fitted force constants, the lowest optical mode at Γ is 61 cm⁻¹, with 52% of its kinetic energy on La, 32% on Ba and 16% on S; and the lowest mode of the waves that double the cell, at q = (1/2, 0, 1/2), is 43 cm⁻¹, moving the atoms mostly perpendicular to c, with 50% of its kinetic energy on Ba, 23% on La and 20% on S. A mode can be low because its atoms are heavy, so these shares needn't show which atom is held most loosely.", "A separate calculation of its harmonic spectrum, by frozen waves, found no imaginary mode at its own wavevectors."]}, "run_times": {"this_property": ["Drawing of randomly displaced supercells: 1 s on 4 vCPUs (AMD EPYC).", "r²SCAN+rVV10 single point, 68 runs: from 9 s (66 atoms, 4 k-points) to 54 s (110 atoms, 2×2×2 k-mesh) on 16 vCPUs (AMD EPYC), summing to 27 min.", "r²SCAN DFPT permittivity and Born charges with their ground state (22 atoms, 32 k-points, further k-points of its own for the field's response): 23 s on 16 vCPUs (AMD EPYC).", "phono3py and FourPhonon, phonon Boltzmann transport with three-phonon scattering and randomly sampled four-phonon processes, after a fit of force constants to given forces (22 atoms, 375 three-phonon q-points): 6.0 min on 16 vCPUs (Intel Xeon).", "Together these used 8.9 vCPU-hours."]}}